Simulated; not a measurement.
{"formula": "SrBiO(AsO4)", "space_group": "P-1", "property": "band gap", "method": {"name": "HSE06, without phonons or spin–orbit coupling, but for the values that name the coupling", "program": "dft", "known_error": "In our tests on 56 compounds of Tl, Pb or Bi, HSE06 without spin–orbit coupling missed the measured gap by 0.5 eV on average, and was usually too wide."}, "notes": ["The change that spin–orbit coupling makes to the gap is from HSE06 made self-consistent with it.", "In our tests on 16 gaps under 4 eV, HSE06 with the coupling was 0.2 eV narrower than measured on average, and it can be 1 eV narrower in an ionic crystal.", "Coordinates of k are in the reciprocal axes of the conventional cell."], "values": {"band_gap_eV": 4.58, "gap_type": "direct", "valence_top_at": "zone-boundary point k = (0.5, 0, −0.5)", "conduction_bottom_at": "zone-boundary point k = (0.5, 0, −0.5)", "least_direct_gap_eV": 4.58, "band_gap_with_spin_orbit_eV": 4.28, "least_direct_gap_with_spin_orbit_eV": 4.28}, "structure": {"cell": {"a": 5.859, "b": 7.063, "c": 7.11, "alpha": 105.67, "beta": 110.55, "gamma": 100.45}, "sites": [["Sr", "2i", 0.1816, 0.115, 0.3287], ["Bi", "2i", 0.4087, 0.7448, 0.9646], ["As", "2i", 0.1802, 0.656, 0.3672], ["O", "2i", 0.0433, 0.226, 0.6315], ["O", "2i", 0.0533, 0.4061, 0.2003], ["O", "2i", 0.2602, 0.9941, 0.969], ["O", "2i", 0.3716, 0.6666, 0.6154], ["O", "2i", 0.3885, 0.8006, 0.3034]], "relaxed_in": "r²SCAN", "starting_structure": "a guess, made by putting other elements into another crystal's structure, and relaxing or resizing it with learned potentials"}, "ground_state": {"method": "r²SCAN", "program": "dft", "energy_above_hull_meV_per_atom": 0, "band_gap_eV": 3.86, "band_gap_with_spin_orbit_eV": 3.56, "magnetic_order": "none"}, "run_times": {"this_property": ["HSE06 single point with band energies, 2 runs (16 atoms): 13 s (18 k-points, bands at 1 k-point) and 26 s (36 k-points, bands at 4 k-points) on 16 vCPUs (AMD EPYC).", "HSE06+SOC single point with band energies (16 atoms, 18 k-points, bands at 1 k-point): 2.0 min on 16 vCPUs (AMD EPYC).", "Together these used 43 vCPU-minutes."]}}